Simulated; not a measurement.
{"formula": "Ag7Nb(SO4)6", "space_group": "R-3", "property": "orbital make-up of the electronic states", "method": {"name": "r²SCAN, with Löwdin's projections of the states", "program": "our DFT code", "known_error": "In our tests on 61 crystals, our DFT code and VASP agreed within 0.05 eV on a centre and 1 point on a share nine times in ten, but another choice of orbitals often changes a share by 10 to 60% of itself, and typically moves a centre by 0.1 eV, or by 0.3 for an early metal's d and 0.7 for a metal's p."}, "notes": ["Our DFT code projects the states on free atoms' orbitals, made orthogonal by Löwdin's method, and our own script averages over energy, so counts and shares are approximate.", "A shell's centre is the mean energy of the middle 80% of its filled states, over all its element's atoms, and its marks are the means around their 10% and 90% points. Its count includes its share of the bonds, so a formally empty shell has one too.", "What a shell has below the lowest energy that is counted, as in the 2s bands of N, O and F, is left out, so its count can be short.", "Energies are from the valence-band top, and states are counted down to −12 eV. A shell may have gaps between its marks, so its centre is a mean and needn't be a level. Weight in a distant band can pull a mark far out, and the centre too.", "The shares of the highest filled and the lowest empty state are means over any states that are degenerate with them. Those within 0.3 eV can differ, since a flatter band nearby can outweigh that state.", "The rest of the states lies in shells that aren't named, such as most elements' outer s, or in no orbital, as between the atoms. Most metals' empty p shells aren't projected on, so their neighbours' counts and shares take in part of that weight.", "The remaining notes are on the crystal's structure and ground state.", "r²SCAN puts Cu's and Ag's filled d levels too high, so such a compound's gap is typically 0.8 to 1.5 eV too narrow, and can close."], "structure": {"cell": {"a": 14.078, "c": 9.073}, "sites": [["Ag", "3a", 0, 0, 0], ["Ag", "18f", 0.0558, 0.4509, 0.7882], ["Nb", "3b", 0, 0, 0.5], ["S", "18f", 0.0259, 0.1976, 0.7304], ["O", "18f", 0.014, 0.7296, 0.318], ["O", "18f", 0.0165, 0.8496, 0.1226], ["O", "18f", 0.0274, 0.9013, 0.377], ["O", "18f", 0.0878, 0.5655, 0.3866]], "relaxed_in": "r²SCAN", "starting_structure": "a guess, made by putting other elements into another crystal's structure, and relaxing or resizing it with learned potentials"}, "values": {"filled_shells": {"Ag 4d": {"electrons_per_atom": 10.0, "centre_eV": -1.13, "lower_mark_eV": -2.6, "upper_mark_eV": -0.4}, "Nb 4d": {"electrons_per_atom": 2.6, "centre_eV": -6.32, "lower_mark_eV": -11.1, "upper_mark_eV": -2.6}, "S 3p": {"electrons_per_atom": 1.2, "centre_eV": -7.42, "lower_mark_eV": -8.9, "upper_mark_eV": -4.3}, "O 2p": {"electrons_per_atom": 4.9, "centre_eV": -4.38, "lower_mark_eV": -8.2, "upper_mark_eV": -1.7}}, "shares_within_0.3_eV_of_the_valence_band_top_percent": {"Ag 4d": 66, "O 2p": 31, "S 3p": 1, "the rest": 2}, "shares_within_0.3_eV_of_the_conduction_band_bottom_percent": {"Nb 4d": 67, "O 2p": 23, "S 3p": 2, "the rest": 8}, "shares_of_the_highest_filled_state_percent": {"Ag 4d": 63, "O 2p": 35, "S 3p": 1, "the rest": 1}, "shares_of_the_lowest_empty_state_percent": {"Nb 4d": 66, "O 2p": 21, "S 3p": 2, "the rest": 10}}, "ground_state": {"method": "r²SCAN", "program": "our DFT code", "energy_above_hull_meV_per_atom": 0, "magnetic_order": "none"}, "run_times": {"this_property": ["Our DFT code, r²SCAN single point with density of states (38 atoms, 4×4×4 k-mesh, 8×8×8 k-mesh for the density of states): 77 s on 16 vCPUs (AMD EPYC)."]}}